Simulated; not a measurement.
{"subject": "Diffusion of Cu in place of Si, with one Si vacancy, along the Σ11 (113)[1-10] symmetric tilt boundary of NiSi2 (fluorite)", "series": ["Vacancies, alone or with a guest, diffusing along the Σ11 (113)[1-10] symmetric tilt boundary of NiSi2 (fluorite), in which the moving element changes", "Diffusion of Cu in place of Si, with one Si vacancy, along grain boundaries of NiSi2 (fluorite), in which the boundary changes"], "method": "Plane-wave PAW r²SCAN, at a cutoff of 480 eV, with no spin–orbit coupling, zero-point energy, tunnelling or entropy. The periodic cell has 126 sites and one defect, 8.5 Å from its images. Its size is fixed, as are the atoms at its second boundary, 11.7 Å away. The perfect crystal's cell has 96 sites, and meshes that are about as dense. The perfect crystal's lowest form was also relaxed in r²SCAN in a cell of 324 sites. That changes its lowest energy by -0.11 eV in r²SCAN, and the segregation energies count from there. PBEsol and RPBE take r²SCAN's change. The perfect crystal's barriers are still the smaller cell's. A learned potential proposed the defect's forms and the hops between them, some of several atoms at once, within about 4.5 Å of the boundary. An optimiser of ours then relaxed on r²SCAN's forces the forms that might be lowest, and the forms and saddles of the lowest routes, aiming at 0.03 eV/Å, on 5 k-points and with a Gaussian smearing of 0.25 eV. Those runs had no spin. It passed by those of the host's hops that the potential, corrected by the case's DFT results, put about 0.3 eV or more under their route's top. Hops in which atoms pass from site to site in a ring round the cell, or that take an antisite about half its width from the rest of the defect, were left out. Each relaxed hop was traced from end to end, in steps that move no atom by more than about 1 Å, so a short one may have no points but its ends and its top. No frequencies were calculated. Each energy is a single point on 35 k-points, with a search for lower electronic states, extrapolated from a smearing of 0.15 eV. There the program solves a few k-points and interpolates to the rest, and the search's trials take a coarser mesh. The other methods are such single points on r²SCAN's deciding structures, on 35 k-points, scaled to their own volume of NiSi2: PBEsol (360 eV, lengths × 1.0007) and RPBE (360 eV, lengths × 1.0174). Lengths, charges and moments are r²SCAN's. A route is a chain of hops that carries Cu on without end, at least partly along the named direction, and its migration barrier is its highest point over that defect's lowest form. A guest and its vacancy or extra atom travel together, within about half the cell's width, so routes on which they part are left out. Of the host's atoms only Si was sent from site to site, so forms and routes with antisites weren't sought, though any that turned up count. They could raise or lower the barrier. Each migration barrier counts from the lowest state in its own cell, so where the boundary binds the mover it can have a higher one than the crystal and still carry more.", "known_errors": "In random cases without a gap, a second search, twice as hard and on another potential, changed the easiest direction's value by 0.03 eV on average (2% of the mean value), and by over 0.1 eV in 4 of 32, and the other direction's by 0.02 eV on average (1% of the mean value), and by over 0.1 eV in 3 of 32. In tests, mostly of metals' grain boundaries, a new search in a cell of about twice the area changed the easiest direction's value by 0.15 eV on average (8% of the mean value), and by over 0.1 eV in 7 of 12, and the other direction's by 0.13 eV on average (6% of the mean value), and by over 0.1 eV in 3 of 11. One ordered boundary or interface at 0 K isn't a real one, which is more disordered and has many routes. ", "lab_check": "Too few measurements could be compared to pass or fail our migration barriers in conducting compounds. The mean error of r²SCAN was 1.56 eV for 3 loosely measured activation energies of guests in films of TiN (205% of their size, with all of ours too high). Such measurements disagree widely, and a film may have open gaps between its grains.", "clean_boundary": {"method": "r²SCAN", "crystal": "fluorite", "sigma": 11, "disorientation_deg": 50.48, "energy_J_m2": 0.734, "excess_volume_A": 0.31, "work_of_separation_J_m2": 2.15, "roomiest_hole_radius_A": 2.31, "roomiest_hole_radius_in_the_bulk_A": 2.33, "repeat_in_coincidence_cells": 1, "found_by": "A search of 2,707 trials on interatomic potentials, ranked by the learned PET-MAD, varied the grains' slide, the boundary's number of atoms and its repeat, at the crystal's composition. r²SCAN relaxed the lowest candidates, and this is the lowest of those that ended soundly, or the simplest that ties with it.", "parted_faces": "That work of separation is to the faces that its cut leaves. "}, "in_the_perfect_crystal": [{"defect": "Cu in place of Si, with one Si vacancy", "searched": {"PET-MAD": {"starts": 109, "forms": 11, "paths": 34}, "r²SCAN": {"forms": 5, "paths": 2, "further_tops_looked_at": 5}}, "forms": [{"form": "A", "Cu": {"neighbours_A": {"Ni": [2.46, 2.46, 2.46, 2.46], "Si": [2.59, 2.6, 2.6, 2.61, 2.61, 2.61]}, "next_atom_beyond_those_A": 3.81, "Voronoi_volume_A3": 13.9, "from_the_nearest_Si_site_A": 0.0, "Bader_charge_e": 0.08}, "emptiest_Si_site_before_it_was_emptied": {"neighbours_A": {"Ni": [2.33, 2.33, 2.33, 2.33], "Si": [2.69, 2.69, 2.69, 2.69, 2.69, 2.69]}, "next_atom_beyond_those_A": 3.81, "Voronoi_volume_A3": 14.0}, "nearest_atom_to_that_site_now_A": 2.43, "Cu_to_that_A": 6.6, "over_the_lowest_form_eV": {"r²SCAN": 0.0}}, {"form": "B", "Cu": {"neighbours_A": {"Ni": [2.46, 2.46, 2.46, 2.47], "Si": [2.6, 2.6, 2.6, 2.62, 2.62, 2.62]}, "next_atom_beyond_those_A": 3.8, "Voronoi_volume_A3": 14.0, "from_the_nearest_Si_site_A": 0.01, "Bader_charge_e": 0.09}, "emptiest_Si_site_before_it_was_emptied": {"neighbours_A": {"Ni": [2.33, 2.33, 2.33, 2.33], "Si": [2.69, 2.69, 2.69, 2.69, 2.69, 2.69]}, "next_atom_beyond_those_A": 3.81, "Voronoi_volume_A3": 14.0}, "nearest_atom_to_that_site_now_A": 2.42, "Cu_to_that_A": 4.65, "over_the_lowest_form_eV": {"r²SCAN": 0.04}}, {"form": "C", "Cu": {"neighbours_A": {"Ni": [2.46, 2.46, 2.46, 2.46], "Si": [2.6, 2.6, 2.6, 2.61, 2.62, 2.62]}, "next_atom_beyond_those_A": 3.81, "Voronoi_volume_A3": 14.0, "from_the_nearest_Si_site_A": 0.01, "Bader_charge_e": 0.09}, "emptiest_Si_site_before_it_was_emptied": {"neighbours_A": {"Ni": [2.33, 2.33, 2.33, 2.33], "Si": [2.69, 2.69, 2.69, 2.69, 2.69, 2.69]}, "next_atom_beyond_those_A": 3.81, "Voronoi_volume_A3": 14.0}, "nearest_atom_to_that_site_now_A": 2.43, "Cu_to_that_A": 6.02, "over_the_lowest_form_eV": {"r²SCAN": 0.08}}, {"form": "D", "Cu": {"neighbours_A": {"Ni": [2.45, 2.45, 2.5, 2.5], "Si": [2.58, 2.58, 2.58, 2.58, 2.61]}, "next_atom_beyond_those_A": 3.78, "Voronoi_volume_A3": 15.3, "from_the_nearest_Si_site_A": 0.05, "Bader_charge_e": 0.08}, "emptiest_Si_site_before_it_was_emptied": {"neighbours_A": {"Ni": [2.33, 2.33, 2.33, 2.33], "Si": [2.69, 2.69, 2.69, 2.69, 2.69, 2.69]}, "next_atom_beyond_those_A": 3.81, "Voronoi_volume_A3": 14.0}, "nearest_atom_to_that_site_now_A": 2.43, "Cu_to_that_A": 2.74, "over_the_lowest_form_eV": {"r²SCAN": 0.66}}], "main_hops": [{"hop": 1, "between_forms": ["one that isn't listed", "D"], "atoms_that_move_A": [["Si", 2.54]], "Si_at_the_top": {"neighbours_A": {"Ni": [2.13, 2.19]}, "next_atom_beyond_those_A": 2.57, "Voronoi_volume_A3": 17.1, "Bader_charge_e": 0.57}, "top_over_the_lowest_form_eV": {"r²SCAN": 1.54}}, {"hop": 2, "between_forms": ["D", "D"], "atoms_that_move_A": [["Cu", 2.79]], "Cu_at_the_top": {"neighbours_A": {"Ni": [2.32, 2.32], "Si": [2.54, 2.54, 2.55, 2.55]}, "next_atom_beyond_those_A": 2.94, "Voronoi_volume_A3": 16.9, "Bader_charge_e": 0.17}, "top_over_its_two_ends_eV": {"r²SCAN": [0.99, 0.99]}, "top_over_the_lowest_form_eV": {"r²SCAN": 1.65}}], "lowest_route_in_any_direction": {"hops_in_a_repeat": 6, "repeat_A": 3.8, "highest_hop": 2, "migration_barrier_eV": {"r²SCAN": 1.65, "PBEsol": 1.57, "RPBE": 1.33}}}], "at_the_boundary": [{"defect": "Cu in place of Si, with one Si vacancy", "searched": {"PET-MAD": {"starts": 523, "forms": 213, "paths": 773}, "r²SCAN": {"forms": 33, "paths": 23, "further_tops_looked_at": 43}}, "forms": [{"form": "A", "Cu": {"height_A": 0.0, "neighbours_A": {"Ni": [2.5, 2.67, 2.67, 2.74, 2.74], "Si": [2.54, 2.8, 2.8, 2.88, 2.88, 2.95]}, "next_atom_beyond_those_A": 3.29, "Voronoi_volume_A3": 17.0, "from_the_nearest_Si_site_A": 0.5, "Bader_charge_e": 0.23}, "emptiest_Si_site_before_it_was_emptied": {"height_A": 0.0, "neighbours_A": {"Ni": [2.37, 2.37, 2.4], "Si": [2.4, 2.45, 2.66, 2.66]}, "next_atom_beyond_those_A": 3.23, "Voronoi_volume_A3": 14.8}, "nearest_atom_to_that_site_now_A": 1.67, "Cu_to_that_A": 3.31, "host_atoms_well_off_their_sites": 1, "over_the_lowest_form_eV": {"r²SCAN": 0.0}}, {"form": "B", "Cu": {"height_A": 0.0, "neighbours_A": {"Ni": [2.5, 2.67, 2.67, 2.75, 2.75], "Si": [2.53, 2.79, 2.79, 2.9, 2.9, 2.96]}, "next_atom_beyond_those_A": 3.28, "Voronoi_volume_A3": 17.0, "from_the_nearest_Si_site_A": 0.68, "Bader_charge_e": 0.23}, "emptiest_Si_site_before_it_was_emptied": {"height_A": 0.0, "neighbours_A": {"Ni": [2.37, 2.37, 2.4], "Si": [2.4, 2.45, 2.66, 2.66]}, "next_atom_beyond_those_A": 3.23, "Voronoi_volume_A3": 14.8}, "nearest_atom_to_that_site_now_A": 1.6, "Cu_to_that_A": 4.49, "host_atoms_well_off_their_sites": 3, "over_the_lowest_form_eV": {"r²SCAN": 0.01}}, {"form": "C", "Cu": {"height_A": 2.11, "neighbours_A": {"Ni": [2.44, 2.44, 2.48, 2.5], "Si": [2.46, 2.57, 2.58, 2.6, 2.61, 2.74]}, "next_atom_beyond_those_A": 3.77, "Voronoi_volume_A3": 13.8, "from_the_nearest_Si_site_A": 0.06, "Bader_charge_e": 0.06}, "emptiest_Si_site_before_it_was_emptied": {"height_A": 0.0, "neighbours_A": {"Ni": [2.37, 2.37, 2.4], "Si": [2.4, 2.45, 2.66, 2.66]}, "next_atom_beyond_those_A": 3.23, "Voronoi_volume_A3": 14.8}, "nearest_atom_to_that_site_now_A": 1.66, "Cu_to_that_A": 4.16, "host_atoms_well_off_their_sites": 1, "over_the_lowest_form_eV": {"r²SCAN": 0.24}}, {"form": "D", "Cu": {"height_A": 1.28, "neighbours_A": {"Ni": [2.44, 2.5, 2.56, 2.58], "Si": [2.45, 2.51, 2.53, 2.59, 2.74]}, "next_atom_beyond_those_A": 3.69, "Voronoi_volume_A3": 15.8, "from_the_nearest_Si_site_A": 0.12, "Bader_charge_e": 0.07}, "emptiest_Si_site_before_it_was_emptied": {"height_A": 0.0, "neighbours_A": {"Ni": [2.37, 2.37, 2.4], "Si": [2.4, 2.45, 2.66, 2.66]}, "next_atom_beyond_those_A": 3.23, "Voronoi_volume_A3": 14.8}, "nearest_atom_to_that_site_now_A": 1.7, "Cu_to_that_A": 3.3, "host_atoms_well_off_their_sites": 1, "over_the_lowest_form_eV": {"r²SCAN": 0.44}}, {"form": "E", "Cu": {"height_A": 0.53, "neighbours_A": {"Si": [2.4, 2.43, 2.49, 2.51, 2.78, 2.89], "Ni": [2.42, 2.51, 2.53, 3.1]}, "next_atom_beyond_those_A": 3.42, "Voronoi_volume_A3": 14.9, "from_the_nearest_Si_site_A": 0.78, "Bader_charge_e": 0.1}, "emptiest_Si_site_before_it_was_emptied": {"height_A": 1.33, "neighbours_A": {"Ni": [2.34, 2.35, 2.38, 2.41], "Si": [2.6, 2.66, 2.66, 2.74, 2.76]}, "next_atom_beyond_those_A": 3.23, "Voronoi_volume_A3": 14.8}, "nearest_atom_to_that_site_now_A": 2.37, "Cu_to_that_A": 3.01, "host_atoms_well_off_their_sites": 1, "over_the_lowest_form_eV": {"r²SCAN": 0.99}}, {"form": "F", "Cu": {"height_A": 2.08, "neighbours_A": {"Si": [2.39, 2.54, 2.55, 2.63, 2.73, 2.78], "Ni": [2.44, 2.47, 2.51, 2.52]}, "next_atom_beyond_those_A": 3.74, "Voronoi_volume_A3": 13.9, "from_the_nearest_Si_site_A": 0.04, "Bader_charge_e": 0.06}, "emptiest_Si_site_before_it_was_emptied": {"height_A": 2.09, "neighbours_A": {"Ni": [2.33, 2.34, 2.36, 2.38], "Si": [2.54, 2.6, 2.71, 2.74, 2.76, 2.85]}, "next_atom_beyond_those_A": 3.77, "Voronoi_volume_A3": 14.1}, "nearest_atom_to_that_site_now_A": 2.31, "Cu_to_that_A": 3.84, "host_atoms_well_off_their_sites": 3, "over_the_lowest_form_eV": {"r²SCAN": 1.12}}, {"form": "G", "Cu": {"height_A": 0.91, "neighbours_A": {"Si": [2.41, 2.43, 2.46, 2.49, 2.49], "Ni": [2.41, 2.42, 2.44]}, "next_atom_beyond_those_A": 3.2, "Voronoi_volume_A3": 14.0, "from_the_nearest_Si_site_A": 1.11, "Bader_charge_e": 0.03}, "emptiest_Si_site_before_it_was_emptied": {"height_A": 2.09, "neighbours_A": {"Ni": [2.33, 2.34, 2.36, 2.38], "Si": [2.54, 2.6, 2.71, 2.74, 2.76, 2.85]}, "next_atom_beyond_those_A": 3.77, "Voronoi_volume_A3": 14.1}, "nearest_atom_to_that_site_now_A": 2.38, "Cu_to_that_A": 3.33, "host_atoms_well_off_their_sites": 1, "over_the_lowest_form_eV": {"r²SCAN": 1.21}}, {"form": "H", "Cu": {"height_A": 2.12, "neighbours_A": {"Si": [2.42, 2.51, 2.56, 2.6, 2.69], "Ni": [2.46, 2.48, 2.5, 2.52]}, "next_atom_beyond_those_A": 3.35, "Voronoi_volume_A3": 14.7, "from_the_nearest_Si_site_A": 0.17, "Bader_charge_e": 0.05}, "emptiest_Si_site_before_it_was_emptied": {"height_A": 1.33, "neighbours_A": {"Ni": [2.34, 2.35, 2.38, 2.41], "Si": [2.6, 2.66, 2.66, 2.74, 2.76]}, "next_atom_beyond_those_A": 3.23, "Voronoi_volume_A3": 14.8}, "nearest_atom_to_that_site_now_A": 2.34, "Cu_to_that_A": 2.91, "host_atoms_well_off_their_sites": 2, "over_the_lowest_form_eV": {"r²SCAN": 1.26}}], "main_hops": [{"hop": 1, "between_forms": ["E", "D"], "atoms_that_move_A": [["Cu", 3.06]], "Cu_at_the_top": {"height_A": 1.32, "neighbours_A": {"Ni": [2.37, 2.37, 2.77], "Si": [2.51, 2.65, 2.71, 2.86, 2.89, 2.92]}, "next_atom_beyond_those_A": 3.05, "Voronoi_volume_A3": 16.5, "Bader_charge_e": 0.19}, "top_over_its_two_ends_eV": {"r²SCAN": [0.28, 0.84]}, "top_over_the_lowest_form_eV": {"r²SCAN": 1.28}}, {"hop": 2, "between_forms": ["one that isn't listed", "one that isn't listed"], "atoms_that_move_A": [["Cu", 3.06]], "Cu_at_the_top": {"height_A": 1.31, "neighbours_A": {"Ni": [2.37, 2.37, 2.75], "Si": [2.51, 2.66, 2.7, 2.87, 2.9, 2.9]}, "next_atom_beyond_those_A": 3.05, "Voronoi_volume_A3": 16.5, "Bader_charge_e": 0.19}, "top_over_the_lowest_form_eV": {"r²SCAN": 1.3}}, {"hop": 3, "between_forms": ["E", "A"], "atoms_that_move_A": [["Si", 2.47], ["Si", 1.26], ["Si", 0.92]], "Si_at_the_top": {"height_A": 0.44, "neighbours_A": {"Ni": [2.22, 2.27, 2.77], "Si": [2.37, 2.52, 2.67]}, "next_atom_beyond_those_A": 2.99, "Voronoi_volume_A3": 16.4, "Bader_charge_e": 0.41}, "top_over_its_two_ends_eV": {"r²SCAN": [0.33, 1.33]}, "top_over_the_lowest_form_eV": {"r²SCAN": 1.33}}, {"hop": 4, "between_forms": ["B", "one that isn't listed"], "atoms_that_move_A": [["Si", 2.46], ["Si", 1.27], ["Si", 0.91]], "Si_at_the_top": {"height_A": 0.41, "neighbours_A": {"Ni": [2.22, 2.27, 2.75], "Si": [2.37, 2.5, 2.66]}, "next_atom_beyond_those_A": 3.01, "Voronoi_volume_A3": 16.4, "Bader_charge_e": 0.41}, "top_over_the_lowest_form_eV": {"r²SCAN": 1.34}}, {"hop": 5, "between_forms": ["G", "C"], "atoms_that_move_A": [["Cu", 3.39]], "Cu_at_the_top": {"height_A": 2.24, "neighbours_A": {"Si": [2.25, 2.28, 2.41, 2.72, 2.81, 2.82], "Ni": [2.5, 2.54, 2.59]}, "next_atom_beyond_those_A": 2.89, "Voronoi_volume_A3": 14.2, "Bader_charge_e": 0.02}, "top_over_its_two_ends_eV": {"r²SCAN": [0.54, 1.52]}, "top_over_the_lowest_form_eV": {"r²SCAN": 1.76}}, {"hop": 6, "between_forms": ["one that isn't listed", "one that isn't listed"], "atoms_that_move_A": [["Si", 2.48]], "Si_at_the_top": {"height_A": 1.28, "neighbours_A": {"Ni": [2.21, 2.29]}, "next_atom_beyond_those_A": 2.58, "Voronoi_volume_A3": 17.4, "Bader_charge_e": 0.42}, "top_over_the_lowest_form_eV": {"r²SCAN": 2.03}}, {"hop": 7, "between_forms": ["H", "F"], "atoms_that_move_A": [["Si", 2.54], ["Si", 0.95], ["Si", 0.82], ["Si", 0.82]], "Si_at_the_top": {"height_A": 1.33, "neighbours_A": {"Ni": [2.26, 2.27]}, "next_atom_beyond_those_A": 2.59, "Voronoi_volume_A3": 17.3, "Bader_charge_e": 0.38}, "top_over_its_two_ends_eV": {"r²SCAN": [0.81, 0.95]}, "top_over_the_lowest_form_eV": {"r²SCAN": 2.07}}], "lowest_route_along_[1-10]": {"hops_in_a_repeat": 15, "repeat_A": {"[1-10]": 3.81, "[33-2]": 0.0}, "highest_hop": 4, "migration_barrier_eV": {"r²SCAN": 1.34, "RPBE": 1.12}}, "lowest_route_along_[33-2]": {"hops_in_a_repeat": 18, "repeat_A": {"[1-10]": 1.9, "[33-2]": 6.32}, "highest_hop": 7, "migration_barrier_eV": {"r²SCAN": 2.07, "PBEsol": 1.86, "RPBE": 1.74}}}], "result": {"in the perfect crystal": {"migration_barrier_eV": {"r²SCAN": 1.65, "PBEsol": 1.57, "RPBE": 1.33}}, "along [1-10]": {"migration_barrier_eV": {"r²SCAN": 1.34, "RPBE": 1.12}}, "along [33-2]": {"migration_barrier_eV": {"r²SCAN": 2.07, "PBEsol": 1.86, "RPBE": 1.74}}, "segregation_energy_eV_negative_if_bound": {"r²SCAN": 0.4, "RPBE": -0.09}, "easiest_top_over_the_lowest_state_in_the_perfect_crystal_eV": {"r²SCAN": 1.74, "PBEsol": 1.45, "RPBE": 1.03}, "easiest_direction_less_the_perfect_crystal_eV": {"r²SCAN": -0.3, "RPBE": -0.21}, "with_the_segregation_energy_counted": {"about": "That difference plus the segregation energy is the change in the activation energy of the flux that this defect carries, while it's dilute and in equilibrium with the perfect crystal. A strongly bound one soon fills its sites, and then gains less. Another defect may carry more.", "easiest_direction_less_the_perfect_crystal_eV": {"r²SCAN": 0.09, "PBEsol": -0.12, "RPBE": -0.3}, "agreement": "The methods disagree on the sign. In PBEsol and RPBE that flux has a lower activation energy along the boundary. In r²SCAN that flux has a higher activation energy along the boundary. They span 0.39 eV, or 130% of the largest."}, "log10_rates": {"about": "The common logarithm of (kT/h) exp(−E/kT), per second, with that migration barrier as E. The prefactor is assumed, and entropies and correlation are left out, so it may be off by a few powers of ten. It's for a defect that is already there.", "at_100_C": {"easiest direction": {"r²SCAN": -5.2, "PBEsol": -3.7, "RPBE": -2.2, "spread": 3.0}, "perfect crystal": {"r²SCAN": -9.4, "PBEsol": -8.3, "RPBE": -5.1, "spread": 4.3}}, "at_400_C": {"easiest direction": {"r²SCAN": 3.1, "PBEsol": 3.9, "RPBE": 4.8, "spread": 1.7}, "perfect crystal": {"r²SCAN": 0.8, "PBEsol": 1.4, "RPBE": 3.2, "spread": 2.4}}}}, "structures": {"of": "Cu in place of Si, with one Si vacancy, at the boundary, relaxed in r²SCAN", "cell_A": [[5.7128, -6.3158, 0.0], [5.7128, 6.3158, 0.0], [0.0, 0.0, 23.3645]], "boundary_at_z_A": 11.68, "symbols": "Ni Ni Ni Ni Ni Ni Ni Ni Ni Si Si Si Si Si Si Si Si Si Si Si Si Ni Ni Ni Ni Ni Ni Ni Ni Ni Ni Ni Ni Ni Ni Ni Ni Ni Ni Ni Ni Ni Ni Ni Ni Ni Ni Ni Ni Ni Ni Ni Ni Ni Si Si Si Si Si Si Si Si Si Si Si Si Si Si Si Si Si Si Si Si Si Si Si Si Si Si Si Si Si Si Si Si Si Si Si Si Si Si Si Si Si Si Si Si Si Si Si Si Si Si Si Si Si Si Si Si Si Si Si Si Si Si Si Si Si Si Si Si Si Si Cu", "lowest_form_A": [[1.74, 0.5, 0.0], [1.96, 3.96, 1.94], [1.96, 3.96, 21.42], [5.55, 0.5, 0.0], [5.77, 3.96, 1.94], [5.77, 3.96, 21.42], [9.36, 0.5, 0.0], [9.58, 3.96, 1.94], [9.58, 3.96, 21.42], [1.29, 2.95, 0.0], [3.23, 4.45, 0.0], [5.58, 6.23, 1.33], [5.58, 6.23, 22.03], [5.1, 2.95, 0.0], [7.04, 4.45, 0.0], [9.38, 6.23, 1.33], [9.38, 6.23, 22.03], [8.91, 2.95, 0.0], [10.85, 4.45, 0.0], [13.19, 6.23, 1.33], [13.19, 6.23, 22.03], [3.79, 1.08, 3.35], [3.81, 4.6, 5.16], [1.89, 1.7, 6.53], [1.9, 5.25, 8.33], [3.68, 2.33, 9.68], [3.88, 5.61, 11.68], [3.68, 2.33, 13.69], [1.9, 5.25, 15.03], [1.88, 1.7, 16.84], [3.81, 4.6, 18.21], [3.79, 1.08, 20.01], [7.6, 1.08, 3.37], [7.62, 4.59, 5.15], [5.7, 1.72, 6.56], [5.72, 5.21, 8.35], [7.59, 2.33, 9.8], [7.68, 5.66, 11.68], [7.58, 2.33, 13.57], [5.72, 5.21, 15.02], [5.69, 1.72, 16.8], [7.62, 4.59, 18.22], [7.6, 1.09, 20.0], [11.4, 1.08, 3.35], [11.42, 4.6, 5.15], [9.52, 1.71, 6.58], [9.53, 5.19, 8.36], [11.51, 2.36, 9.77], [11.42, 5.89, 11.68], [11.51, 2.36, 13.6], [9.53, 5.19, 15.01], [9.51, 1.71, 16.78], [11.42, 4.6, 18.22], [11.4, 1.08, 20.01], [1.86, 1.62, 2.1], [3.84, 3.44, 3.07], [1.9, 5.13, 3.87], [1.89, 0.53, 4.57], [3.8, 2.28, 5.36], [1.9, 4.03, 6.33], [3.82, 5.78, 7.15], [3.78, 1.14, 7.81], [1.87, 2.93, 8.58], [3.82, 4.65, 9.6], [0.05, 0.11, 10.44], [4.12, 3.22, 11.68], [0.05, 0.11, 12.92], [3.81, 4.65, 13.77], [1.87, 2.93, 14.79], [3.78, 1.14, 15.56], [3.82, 5.78, 16.22], [1.9, 4.03, 17.04], [3.79, 2.28, 18.0], [1.89, 0.52, 18.8], [1.9, 5.13, 19.49], [3.84, 3.44, 20.29], [1.86, 1.62, 21.27], [5.68, 1.62, 2.1], [7.64, 3.43, 3.07], [5.71, 5.12, 3.88], [5.7, 0.54, 4.59], [7.61, 2.28, 5.39], [5.72, 4.03, 6.35], [7.62, 5.75, 7.14], [7.6, 1.19, 7.86], [5.68, 2.86, 8.68], [7.61, 4.67, 9.63], [3.79, 0.14, 10.4], [6.2, 1.9, 11.68], [8.41, 3.37, 11.68], [3.79, 0.14, 12.97], [7.61, 4.66, 13.74], [5.67, 2.87, 14.68], [7.6, 1.19, 15.51], [7.62, 5.76, 16.22], [5.72, 4.02, 17.01], [7.61, 2.28, 17.98], [5.69, 0.54, 18.78], [5.71, 5.13, 19.49], [7.65, 3.43, 20.29], [5.67, 1.62, 21.27], [9.48, 1.62, 2.1], [11.45, 3.44, 3.07], [9.52, 5.13, 3.87], [9.51, 0.54, 4.6], [11.41, 2.28, 5.37], [9.53, 4.02, 6.36], [11.42, 5.78, 7.14], [11.43, 1.17, 7.86], [9.54, 2.86, 8.71], [11.45, 4.72, 9.66], [7.71, 0.06, 10.42], [10.87, 3.35, 11.69], [7.71, 0.06, 12.95], [11.45, 4.72, 13.71], [9.53, 2.86, 14.66], [11.43, 1.17, 15.51], [11.42, 5.78, 16.22], [9.52, 4.01, 17.01], [11.4, 2.28, 18.0], [9.51, 0.54, 18.77], [9.52, 5.13, 19.49], [11.45, 3.44, 20.29], [9.47, 1.62, 21.27], [1.98, 1.85, 11.69]], "top_of_the_easiest_route_A": [[1.74, 0.5, 0.0], [1.96, 3.96, 1.94], [1.96, 3.96, 21.42], [5.55, 0.5, 0.0], [5.77, 3.96, 1.94], [5.77, 3.96, 21.42], [9.36, 0.5, 0.0], [9.58, 3.96, 1.94], [9.58, 3.96, 21.42], [1.29, 2.95, 0.0], [3.23, 4.45, 0.0], [5.58, 6.23, 1.33], [5.58, 6.23, 22.03], [5.1, 2.95, 0.0], [7.04, 4.45, 0.0], [9.38, 6.23, 1.33], [9.38, 6.23, 22.03], [8.91, 2.95, 0.0], [10.85, 4.45, 0.0], [13.19, 6.23, 1.33], [13.19, 6.23, 22.03], [3.79, 1.09, 3.35], [3.8, 4.59, 5.13], [1.89, 1.71, 6.53], [1.89, 5.26, 8.3], [3.78, 2.49, 9.72], [3.8, 5.92, 11.7], [3.72, 2.33, 13.5], [1.91, 5.21, 15.07], [1.91, 1.69, 16.81], [3.8, 4.59, 18.24], [3.79, 1.08, 20.01], [7.6, 1.09, 3.37], [7.61, 4.6, 5.14], [5.69, 1.72, 6.56], [5.69, 5.2, 8.32], [7.63, 2.29, 9.8], [7.39, 5.53, 11.76], [7.63, 2.29, 13.6], [5.67, 5.17, 15.04], [5.68, 1.7, 16.78], [7.61, 4.58, 18.21], [7.59, 1.08, 20.0], [11.4, 1.09, 3.36], [11.42, 4.61, 5.15], [9.51, 1.73, 6.56], [9.5, 5.17, 8.32], [11.56, 2.31, 9.69], [11.42, 5.61, 11.71], [11.5, 2.34, 13.71], [9.5, 5.22, 15.0], [9.51, 1.72, 16.81], [11.42, 4.59, 18.21], [11.41, 1.08, 20.01], [1.86, 1.63, 2.1], [3.84, 3.43, 3.07], [1.9, 5.13, 3.86], [1.89, 0.53, 4.57], [3.8, 2.28, 5.38], [1.9, 4.03, 6.31], [3.81, 5.78, 7.11], [3.78, 1.16, 7.9], [1.92, 2.94, 8.58], [3.78, 4.8, 9.59], [0.05, 0.13, 10.38], [-0.04, 0.15, 13.01], [3.77, 4.71, 13.76], [1.94, 2.9, 14.74], [3.78, 1.16, 15.45], [3.8, 5.78, 16.27], [1.91, 4.0, 17.05], [3.8, 2.28, 18.0], [1.9, 0.52, 18.78], [1.89, 5.13, 19.5], [3.84, 3.42, 20.3], [1.86, 1.62, 21.27], [5.68, 1.63, 2.1], [7.64, 3.43, 3.07], [5.7, 5.13, 3.86], [5.7, 0.54, 4.59], [7.6, 2.3, 5.38], [5.71, 4.03, 6.32], [7.62, 5.76, 7.15], [7.6, 1.19, 7.83], [5.74, 2.88, 8.65], [7.62, 4.66, 9.64], [4.99, 1.35, 11.27], [4.26, 3.57, 11.66], [6.79, 3.26, 11.7], [3.62, -0.03, 12.84], [7.58, 4.59, 13.8], [5.67, 2.83, 14.67], [7.61, 1.16, 15.54], [7.6, 5.75, 16.22], [5.7, 4.0, 17.03], [7.59, 2.28, 17.98], [5.69, 0.53, 18.77], [5.71, 5.12, 19.5], [7.64, 3.43, 20.29], [5.67, 1.62, 21.27], [9.48, 1.62, 2.09], [11.45, 3.44, 3.07], [9.52, 5.13, 3.87], [9.51, 0.54, 4.59], [11.41, 2.3, 5.37], [9.51, 4.02, 6.34], [11.38, 5.79, 7.15], [11.43, 1.15, 7.8], [9.55, 2.87, 8.71], [11.39, 4.64, 9.59], [7.55, 0.02, 10.38], [9.02, 1.92, 11.69], [11.09, 3.23, 11.68], [7.55, 0.03, 13.0], [11.41, 4.64, 13.79], [9.52, 2.86, 14.7], [11.42, 1.13, 15.57], [11.4, 5.76, 16.23], [9.51, 4.03, 17.01], [11.42, 2.28, 17.99], [9.51, 0.53, 18.79], [9.51, 5.12, 19.49], [11.45, 3.43, 20.29], [9.48, 1.62, 21.26], [1.71, 1.75, 11.8]]}, "run_times": ["search for forms and paths on the learned potential PET-MAD (125 atoms): 5,064 s on 16 vCPUs (Intel Xeon).", "r²SCAN relaxations of forms, paths and saddles in the DFT code, 22 runs (125 atoms): 10 to 244 s each on one H100.", "force constants on the learned potential PET-MAD, from which DFT's optimiser starts, 16 runs (125 atoms): 37 to 241 s each on 8 vCPUs (AMD EPYC, Intel Xeon).", "search for forms and paths on the learned potential PET-MAD, 18 runs (95 to 125 atoms): 4 to 880 s each on 8 vCPUs (AMD EPYC, Intel Xeon).", "r²SCAN single point, with a search for lower electronic states, in the DFT code, 17 runs (125 to 324 atoms): 30 to 56 s each on one H100.", "PBEsol stresses of the perfect crystal, for its lattice, in the DFT code (3 atoms): 6 s on 16 vCPUs (AMD EPYC).", "PBEsol single point, with a search for lower electronic states, in the DFT code, 11 runs (95 to 126 atoms): 212 to 550 s each on 8 vCPUs (AMD EPYC, AMD EPYC 9755).", "RPBE stresses of the perfect crystal, for its lattice, in the DFT code (3 atoms): 6 s on 16 vCPUs (AMD EPYC).", "RPBE single point, with a search for lower electronic states, in the DFT code, 11 runs (95 to 126 atoms): 197 to 497 s each on 8 vCPUs (AMD EPYC, AMD EPYC 9755).", "r²SCAN single point, with a search for lower electronic states, in the DFT code (126 atoms): 26 s on one H200.", "r²SCAN relaxations of forms, paths and saddles in the DFT code, 9 runs (95 atoms): 88 to 507 s each on 8 vCPUs (AMD EPYC 9755, Intel Xeon, Intel Xeon Platinum 8488C).", "r²SCAN single point, with a search for lower electronic states, in the DFT code, 8 runs (95 to 96 atoms): 488 to 702 s each on 8 vCPUs (AMD EPYC, AMD EPYC 9755).", "r²SCAN relaxation (95 atoms): 60 s on 8 vCPUs (AMD EPYC 9755).", "r²SCAN relaxation (323 atoms): 14 s on one H100."]}